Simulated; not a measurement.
{"material": "I23 Bi₁₂GeO₂₀(100) on Pnma SrIn₂O₄(001)", "family": "junctions of semiconductors and insulators", "design": {"substrate": "SrIn2O4", "film": "Bi12GeO20", "fit": 1}, "method": "One abrupt interface between two stoichiometric slabs in vacuum, at 0 K, with the film strained to the substrate. Indices are on the axes of each space group's standard setting. Each crystal was relaxed beforehand in r²SCAN+rVV10 in VASP. The learned potential PET-MAD ranked its faces and endings, and with D3 chose the arrangement, and but for magnetic metals and some other magnets set the film's thinning and inner displacements and each slab's far face, which DFT holds as they are. r²SCAN+rVV10 in our DFT code (PAW, 480 eV, dipole correction) relaxed up to 6 Å on each side of the interface, and the same atoms of each slab alone, for up to three pairs of endings. The values are those of the pair with the highest work of separation less the cost of its two cuts, which is the potential's less what the bare slabs gain in DFT. That pair's bare film is then compared, by its shape, with a table, made once beforehand, of the substrates that this library's calculations relaxed for the same cut of its face. Here the most like of them lies clearly above the lowest in a cell that tiles this one, of those with no more paired anions. So the film is also started from that lowest slab, strained to fit, and relaxed and run in the same way as the search's. It ends 0.14 J/m² lower, so the work of separation, the film's bare levels and the dipole are that film's. The field that carries the film's band edges to the interface in the joined cell is still fitted with the search's own film. Band edges are those of the unstrained bulk crystals in HSE06, plus any spin–orbit shift, lined up by the atoms' potentials in each slab's middle, and followed to the interface along any field there. The spin–orbit shifts of Bi₁₂GeO₂₀ are HSE06's own, on that build. They're how far the whole zone's edges move, against the mean potential, when the coupling is turned on. The spin–orbit shifts of SrIn₂O₄ are from r²SCAN in VASP.", "check_against_measurements": {"summary": "The valence offsets were compared with published measurements on 103 pairs, whatever face was measured, and the conduction offsets on 40, many of them derived from measured gaps. They were 0.91 and 0.93 eV off (root mean square). Half of the valence offsets were within 0.38 eV, but 19 missed by over 1 eV, and the worst by 3.9 eV. Sorted afterwards, those with a face that is said to be made neutral by a partly filled plane, or with a warning of a field, did no better than predicting no change, and those with a gap of over 6 eV were about 1.2 eV off. The work and the dipole are unchecked. About a fifth of the library was added after this comparison: most of its magnets, ordered alloys and semimetals, every crystal of over 24 atoms, and those with Pr, Nd or a noble gas.", "properties": {"valence offset": {"bar": "missed, with a mean error in a change of 0.92 eV, against a bar of 0.35 and 1.76 for predicting no change", "least_change_taken_as_resolved": "0.95 eV"}, "conduction offset": {"bar": "missed, with a mean error in a change of 0.70 eV, against a bar of 0.35 and 1.42 for predicting no change", "least_change_taken_as_resolved": "0.95 eV"}}}, "warnings": ["Only those faces of SrIn₂O₄ that have small cells were tried, so it may have one of lower energy.", "Only those faces of Bi₁₂GeO₂₀ that have small cells were tried, so it may have one of lower energy.", "Nothing tests how far the two crystals would react in time, or whether this interface could be grown. Other faces, endings or oxygen contents can give very different values."], "caution": "Some of these results are doubtful; see the notes after them.", "substrate": {"formula": "SrIn2O4", "space_group": "Pnma", "lattice_lengths_A": [9.829, 3.275, 11.516], "face": "(001)", "cells_in_the_ending": 1, "outer_planes_before_relaxing": "O, SrO at 0.7 Å, In₂ at 1.3 Å, O at 1.6 Å", "on_the_relaxed_bare_face": "each element's outermost atom lies at a depth of 0.0 Å for O, 0.7 Å for Sr and 1.0 Å for In", "hse06_gap_eV": 3.48, "r2scan_rvv10_gap_without_spin_orbit_coupling_eV": 2.58, "spin_orbit_coupling_included": true, "bare_ionisation_energy_eV": 6.79, "bare_electron_affinity_eV": 3.31}, "film": {"formula": "Bi12GeO20", "space_group": "I23", "lattice_lengths_A": [10.113, 10.113, 10.113], "face": "(100)", "cells_in_the_ending": 1, "outer_planes_before_relaxing": "O₂, Bi₄O₂ at 0.5 Å, O₄ at 1.2 Å, Bi₄O₂ at 1.8 Å", "on_the_relaxed_bare_face": "each element's outermost atom lies at a depth of 0.0 Å for Bi, 0.3 Å for O and 3.9 Å for Ge", "note": "The lattice lengths are the unstrained crystal's, and the bare levels the strained film's.", "hse06_gap_eV": 3.22, "r2scan_rvv10_gap_without_spin_orbit_coupling_eV": 2.82, "spin_orbit_coupling_included": true, "bare_ionisation_energy_eV": 5.64, "bare_electron_affinity_eV": 2.42}, "fit": "1 cell of Bi₁₂GeO₂₀(100) on 3 of SrIn₂O₄(001), with [010] along [010], in 96.6 Å² and 300 atoms; the film is strained by −2.8% and −2.9% in the plane and +1.8% along its normal", "values": {"valence_offset_eV": 0.46, "conduction_offset_eV": 0.19, "work_of_separation_J_per_m2": 1.19, "shortest_distance_across_A": 2.17, "interface_dipole_eV": -0.7, "alignment": "staggered (type II), with the lower conduction edge in SrIn₂O₄ and the higher valence edge in Bi₁₂GeO₂₀"}, "standard_errors": {"valence_offset_eV": 0.07, "conduction_offset_eV": 0.07, "work_of_separation_J_per_m2": 0.05, "shortest_distance_across_A": 0.03, "interface_dipole_eV": 0.6}, "definitions": {"valence_offset_eV": "The film's valence edge less the substrate's.", "conduction_offset_eV": "The film's conduction edge less the substrate's.", "work_of_separation_J_per_m2": "The energy to part the interface into two relaxed slabs, with the film still strained.", "shortest_distance_across_A": "The shortest distance between an atom of the substrate and one of the film.", "interface_dipole_eV": "How far joining raises the film's levels against the substrate's, from where a common vacuum level puts them.", "standard_errors": "Rough allowances for tied endings or joined cells, a field in a slab, charge in r²SCAN's bands or a semimetal's gap on the k-mesh. They aren't statistical, and leave out the method's own error."}, "search": ["the learned potential PET-MAD, with D3's dispersion, relaxed 32 placings of 2 pairs of endings, and has a work of separation of 1.36 J/m² for this one, against its own bare slabs", "SrIn₂O₄ ends, before relaxing and in one cell of its face, in O, SrO at 0.7 Å, In₂ at 1.3 Å, O at 1.6 Å", "Bi₁₂GeO₂₀ ends, before relaxing and in one cell of its face, in O₂, Bi₄O₂ at 0.5 Å, O₄ at 1.2 Å, Bi₄O₂ at 1.8 Å", "Bi₁₂GeO₂₀ is chiral, and the search may have laid it in either hand"], "other_endings": ["with Bi₁₂GeO₂₀ ending in O₂, Bi₂GeO₄ at 1.0 Å, Bi₂ at 1.2 Å, O₂ at 2.0 Å, the search's own cells rank 0.03 J/m² behind in the same DFT, and that pair was taken no further", "another pair of endings ties with the first, in this ranking or in the potential's alone, so its values could have come first"], "bonding": "shortest distance across 2.17 Å (Bi–O, the film's atom first); contacts within 1.17 times their covalent radii and 0.7 Å of both atoms' shortest: Bi–O 4.1 per nm² at 2.17–2.45 Å, O–In 2.1 per nm² at 2.24–2.26 Å, O–Sr 6.2 per nm² at 2.45–2.87 Å", "structure": {"cell_A": [[9.824, 0.0, 0.0], [0.0, 9.829, 0.0], [0.0, 0.0, 57.6]], "symbols": "O O Sr In In O O O O In In Sr O O O O Sr In In O O O O In In Sr O O O O Sr In In O O O O In In Sr O O O O Sr In In O O O O In In Sr O O O O Sr In In O O O O In In Sr O O O O Sr In In O O O O In In Sr O O O O Sr In In O O O O In In Sr O O O O Sr In In O O O O In In Sr O O O O Sr In In O O O O In In Sr O O O O Sr In In O O O O In In Sr O O O O Sr In In O O O O In In Sr O O O O Sr In In O O O O In In Sr O O O O Bi Bi O O Ge O O Bi Bi O O O O Bi Bi Bi Bi O O O O O O O O Bi Bi Bi Bi O O O O Bi Bi O O Ge O O Bi Bi O O O O Bi Bi Bi Bi O O O O O O O O Bi Bi Bi Bi O O O O Bi Bi O O Ge O O Bi Bi O O O O Bi Bi Bi Bi O O O O O O O O Bi Bi Bi Bi O O O O Bi Bi O O Ge O O Bi Bi O O O O Bi Bi Bi Bi O O O O O O O O Bi Bi Bi Bi O O", "substrate_atoms": 168, "positions_from_the_learned_potential_A": [[0.82, 9.71, 7.14], [2.46, 2.83, 7.75], [0.82, 7.48, 7.88], [0.82, 4.0, 8.25], [2.46, 0.72, 8.12], [2.45, 5.59, 8.34], [2.46, 8.48, 9.35], [0.82, 1.16, 9.73], [0.82, 4.18, 10.35], [0.82, 9.05, 10.72], [2.46, 5.62, 10.72], [2.46, 2.37, 11.19], [0.82, 6.92, 11.37], [2.46, 9.59, 12.0], [2.46, 4.69, 12.71], [0.82, 2.03, 13.29], [2.46, 7.31, 13.46], [2.46, 0.69, 13.94], [0.82, 4.12, 13.99], [0.82, 9.04, 14.36], [0.82, 6.11, 14.98], [2.46, 3.72, 15.46], [2.46, 0.79, 16.08], [2.46, 5.71, 16.44], [0.82, 9.14, 16.5], [0.82, 2.51, 16.97], [2.46, 7.8, 17.14], [0.82, 5.13, 17.72], [0.82, 0.22, 18.47], [2.46, 2.88, 19.05], [0.82, 7.43, 19.22], [0.82, 4.23, 19.69], [2.46, 0.8, 19.75], [2.46, 5.71, 20.11], [2.46, 8.64, 20.73], [0.82, 1.19, 21.22], [0.82, 4.12, 21.84], [0.82, 9.03, 22.2], [2.46, 5.6, 22.26], [2.46, 2.4, 22.73], [0.82, 6.95, 22.9], [2.46, 9.61, 23.48], [2.45, 4.64, 24.2], [0.82, 2.01, 24.82], [2.45, 7.38, 24.92], [2.45, 0.73, 25.53], [0.81, 4.09, 25.46], [0.84, 9.12, 25.95], [0.78, 6.11, 26.3], [2.41, 3.72, 26.98], [2.5, 0.81, 27.8], [2.39, 5.77, 27.75], [0.91, 9.14, 28.16], [0.81, 2.76, 28.71], [2.55, 7.8, 28.34], [0.72, 5.3, 29.08], [4.09, 9.71, 7.14], [5.73, 2.83, 7.75], [4.09, 7.48, 7.88], [4.09, 4.0, 8.25], [5.73, 0.72, 8.12], [5.73, 5.59, 8.34], [5.73, 8.48, 9.35], [4.09, 1.16, 9.73], [4.09, 4.18, 10.35], [4.09, 9.05, 10.72], [5.73, 5.62, 10.72], [5.73, 2.37, 11.19], [4.09, 6.92, 11.37], [5.73, 9.59, 12.0], [5.73, 4.69, 12.71], [4.09, 2.03, 13.29], [5.73, 7.31, 13.46], [5.73, 0.69, 13.94], [4.09, 4.12, 13.99], [4.09, 9.04, 14.36], [4.09, 6.11, 14.98], [5.73, 3.72, 15.46], [5.73, 0.79, 16.08], [5.73, 5.71, 16.44], [4.09, 9.14, 16.5], [4.09, 2.51, 16.97], [5.73, 7.8, 17.14], [4.09, 5.13, 17.72], [4.09, 0.22, 18.47], [5.73, 2.88, 19.05], [4.09, 7.43, 19.22], [4.09, 4.23, 19.69], [5.73, 0.8, 19.75], [5.73, 5.71, 20.11], [5.73, 8.64, 20.73], [4.09, 1.19, 21.22], [4.09, 4.12, 21.84], [4.09, 9.03, 22.2], [5.73, 5.6, 22.26], [5.73, 2.4, 22.73], [4.09, 6.95, 22.9], [5.73, 9.61, 23.48], [5.72, 4.65, 24.19], [4.08, 2.01, 24.82], [5.74, 7.37, 24.91], [5.74, 0.72, 25.5], [4.08, 4.08, 25.5], [4.1, 9.11, 25.81], [4.09, 6.12, 26.33], [5.69, 3.7, 26.93], [5.68, 0.77, 27.74], [5.69, 5.76, 27.79], [4.12, 9.08, 27.91], [4.0, 2.65, 28.86], [5.8, 7.83, 28.41], [4.06, 5.2, 29.02], [7.37, 9.71, 7.14], [9.0, 2.83, 7.75], [7.37, 7.48, 7.88], [7.37, 4.0, 8.25], [9.01, 0.72, 8.12], [9.0, 5.59, 8.34], [9.01, 8.48, 9.35], [7.37, 1.16, 9.73], [7.37, 4.18, 10.35], [7.37, 9.05, 10.72], [9.01, 5.62, 10.72], [9.01, 2.37, 11.19], [7.37, 6.92, 11.37], [9.01, 9.59, 12.0], [9.01, 4.69, 12.71], [7.37, 2.03, 13.29], [9.01, 7.31, 13.46], [9.01, 0.69, 13.94], [7.37, 4.12, 13.99], [7.37, 9.04, 14.36], [7.37, 6.11, 14.98], [9.01, 3.72, 15.46], [9.01, 0.79, 16.08], [9.01, 5.71, 16.44], [7.37, 9.14, 16.5], [7.37, 2.51, 16.97], [9.01, 7.8, 17.14], [7.37, 5.13, 17.72], [7.37, 0.22, 18.47], [9.01, 2.88, 19.05], [7.37, 7.43, 19.22], [7.37, 4.23, 19.69], [9.01, 0.8, 19.75], [9.01, 5.71, 20.11], [9.01, 8.64, 20.73], [7.37, 1.19, 21.22], [7.37, 4.12, 21.84], [7.37, 9.03, 22.2], [9.01, 5.6, 22.26], [9.01, 2.4, 22.73], [7.37, 6.95, 22.9], [9.01, 9.61, 23.48], [8.99, 4.64, 24.19], [7.38, 2.02, 24.86], [9.01, 7.4, 24.91], [9.04, 0.72, 25.53], [7.35, 4.11, 25.45], [7.4, 9.13, 25.94], [7.36, 6.13, 26.33], [9.0, 3.69, 26.94], [9.08, 0.81, 27.79], [8.96, 5.73, 27.75], [7.48, 9.14, 28.09], [7.28, 2.51, 28.4], [9.07, 7.76, 28.57], [7.31, 5.02, 28.94], [7.52, 2.74, 50.46], [5.57, 0.45, 50.46], [3.35, 3.04, 49.19], [9.74, 0.14, 49.19], [8.69, 5.45, 49.5], [4.4, 7.57, 49.51], [6.55, 1.6, 49.6], [8.83, 8.16, 49.0], [4.25, 4.85, 49.01], [3.73, 9.47, 49.62], [9.37, 3.55, 49.62], [5.46, 2.47, 48.5], [7.63, 0.72, 48.5], [1.73, 8.99, 48.28], [1.54, 4.03, 48.27], [6.46, 8.22, 47.85], [6.63, 4.8, 47.85], [9.72, 6.61, 47.87], [3.37, 6.4, 47.88], [4.54, 9.54, 47.62], [8.56, 3.48, 47.62], [3.09, 2.04, 47.24], [0.18, 1.15, 47.24], [5.24, 6.59, 46.93], [7.85, 6.43, 46.92], [3.36, 4.74, 46.25], [9.73, 8.28, 46.25], [8.19, 1.77, 46.29], [4.91, 1.42, 46.29], [1.67, 3.48, 46.22], [1.6, 9.54, 46.22], [6.42, 3.94, 45.88], [6.67, 9.07, 45.88], [2.63, 7.58, 45.45], [0.64, 5.44, 45.45], [8.31, 8.2, 44.62], [4.78, 4.82, 44.61], [4.04, 0.28, 44.6], [9.06, 2.91, 44.6], [1.64, 6.51, 44.47], [4.04, 2.91, 44.32], [9.06, 0.28, 44.32], [8.3, 4.82, 44.3], [4.8, 8.2, 44.3], [0.58, 7.45, 43.41], [2.69, 5.56, 43.42], [6.66, 3.98, 43.07], [6.43, 9.04, 43.07], [1.52, 3.37, 42.65], [1.75, 9.65, 42.65], [4.86, 1.76, 42.62], [8.24, 1.43, 42.62], [9.52, 4.58, 42.45], [3.57, 8.44, 42.45], [7.86, 6.63, 41.95], [5.23, 6.39, 41.96], [0.32, 1.73, 41.83], [2.94, 1.46, 41.84], [8.48, 9.5, 41.31], [4.61, 3.52, 41.31], [3.34, 6.66, 41.16], [9.76, 6.36, 41.16], [6.65, 8.27, 41.11], [6.44, 4.74, 41.11], [1.54, 8.91, 40.69], [1.72, 4.11, 40.69], [7.52, 2.62, 40.36], [5.57, 0.57, 40.37], [3.4, 3.28, 39.47], [9.69, 9.74, 39.47], [8.95, 5.2, 39.45], [4.15, 7.82, 39.45], [6.55, 1.59, 39.32], [8.95, 7.82, 39.17], [4.14, 5.2, 39.17], [3.39, 9.73, 39.15], [9.71, 3.29, 39.15], [5.5, 2.53, 38.27], [7.6, 0.65, 38.27], [1.75, 8.89, 37.92], [1.52, 4.13, 37.92], [6.43, 8.29, 37.5], [6.66, 4.73, 37.5], [9.77, 6.67, 37.47], [3.33, 6.35, 37.47], [4.61, 9.5, 37.31], [8.48, 3.52, 37.31], [2.95, 1.71, 36.81], [0.32, 1.47, 36.81], [5.24, 6.64, 36.69], [7.86, 6.38, 36.69], [3.57, 4.59, 36.16], [9.52, 8.43, 36.16], [8.25, 1.75, 36.01], [4.85, 1.45, 36.01], [1.74, 3.36, 35.97], [1.53, 9.66, 35.96], [6.39, 3.89, 35.65], [6.7, 9.07, 35.58], [2.64, 7.46, 35.17], [0.56, 5.58, 35.19], [8.29, 8.22, 34.26], [4.85, 4.75, 34.3], [3.96, 0.26, 34.38], [9.19, 2.91, 34.44], [1.6, 6.51, 34.1], [3.94, 2.92, 33.8], [9.12, 0.21, 33.64], [8.36, 4.76, 34.13], [4.71, 8.19, 34.12], [0.69, 7.6, 33.07], [2.56, 5.35, 33.19], [6.62, 3.63, 33.11], [6.41, 9.14, 32.9], [1.33, 3.32, 32.42], [2.05, 9.67, 32.09], [5.04, 1.8, 32.28], [8.2, 1.25, 31.97], [9.61, 4.77, 32.31], [3.58, 8.2, 32.24], [7.79, 7.12, 31.43], [5.19, 5.83, 31.64], [0.06, 2.09, 31.01], [3.47, 1.09, 30.98], [7.44, 0.04, 30.23], [5.83, 2.91, 30.48], [3.21, 5.89, 30.89], [0.01, 6.98, 30.71], [6.1, 8.27, 30.96], [6.94, 4.7, 31.11], [0.97, 9.0, 30.4], [2.51, 3.82, 30.76]], "relaxed_positions_A": [[0.82, 9.71, 7.14], [2.46, 2.83, 7.75], [0.82, 7.48, 7.88], [0.82, 4.0, 8.25], [2.46, 0.72, 8.12], [2.45, 5.59, 8.34], [2.46, 8.48, 9.35], [0.82, 1.16, 9.73], [0.82, 4.18, 10.35], [0.82, 9.05, 10.72], [2.46, 5.62, 10.72], [2.46, 2.37, 11.19], [0.82, 6.92, 11.37], [2.46, 9.59, 12.0], [2.46, 4.69, 12.71], [0.82, 2.03, 13.29], [2.46, 7.31, 13.46], [2.46, 0.69, 13.94], [0.82, 4.12, 13.99], [0.82, 9.04, 14.36], [0.82, 6.11, 14.98], [2.46, 3.72, 15.46], [2.46, 0.79, 16.08], [2.46, 5.71, 16.44], [0.82, 9.14, 16.5], [0.82, 2.51, 16.97], [2.46, 7.8, 17.14], [0.82, 5.13, 17.72], [0.82, 0.22, 18.47], [2.46, 2.88, 19.05], [0.82, 7.43, 19.22], [0.82, 4.23, 19.69], [2.46, 0.8, 19.75], [2.46, 5.71, 20.11], [2.46, 8.64, 20.73], [0.82, 1.19, 21.22], [0.82, 4.12, 21.84], [0.82, 9.03, 22.2], [2.46, 5.6, 22.26], [2.46, 2.4, 22.73], [0.82, 6.95, 22.9], [2.46, 9.61, 23.48], [2.45, 4.64, 24.2], [0.83, 2.01, 24.81], [2.45, 7.38, 24.92], [2.45, 0.73, 25.52], [0.81, 4.09, 25.46], [0.84, 9.12, 25.95], [0.78, 6.11, 26.3], [2.42, 3.72, 26.98], [2.5, 0.81, 27.8], [2.39, 5.77, 27.74], [0.91, 9.14, 28.16], [0.81, 2.76, 28.7], [2.55, 7.8, 28.33], [0.73, 5.3, 29.08], [4.09, 9.71, 7.14], [5.73, 2.83, 7.75], [4.09, 7.48, 7.88], [4.09, 4.0, 8.25], [5.73, 0.72, 8.12], [5.73, 5.59, 8.34], [5.73, 8.48, 9.35], [4.09, 1.16, 9.73], [4.09, 4.18, 10.35], [4.09, 9.05, 10.72], [5.73, 5.62, 10.72], [5.73, 2.37, 11.19], [4.09, 6.92, 11.37], [5.73, 9.59, 12.0], [5.73, 4.69, 12.71], [4.09, 2.03, 13.29], [5.73, 7.31, 13.46], [5.73, 0.69, 13.94], [4.09, 4.12, 13.99], [4.09, 9.04, 14.36], [4.09, 6.11, 14.98], [5.73, 3.72, 15.46], [5.73, 0.79, 16.08], [5.73, 5.71, 16.44], [4.09, 9.14, 16.5], [4.09, 2.51, 16.97], [5.73, 7.8, 17.14], [4.09, 5.13, 17.72], [4.09, 0.22, 18.47], [5.73, 2.88, 19.05], [4.09, 7.43, 19.22], [4.09, 4.23, 19.69], [5.73, 0.8, 19.75], [5.73, 5.71, 20.11], [5.73, 8.64, 20.73], [4.09, 1.19, 21.22], [4.09, 4.12, 21.84], [4.09, 9.03, 22.2], [5.73, 5.6, 22.26], [5.73, 2.4, 22.73], [4.09, 6.95, 22.9], [5.73, 9.61, 23.48], [5.72, 4.65, 24.19], [4.09, 2.01, 24.82], [5.74, 7.37, 24.91], [5.74, 0.72, 25.49], [4.08, 4.08, 25.5], [4.1, 9.11, 25.82], [4.09, 6.12, 26.32], [5.69, 3.71, 26.92], [5.68, 0.77, 27.74], [5.7, 5.77, 27.79], [4.13, 9.08, 27.92], [4.01, 2.65, 28.86], [5.8, 7.84, 28.39], [4.06, 5.2, 29.02], [7.37, 9.71, 7.14], [9.0, 2.83, 7.75], [7.37, 7.48, 7.88], [7.37, 4.0, 8.25], [9.01, 0.72, 8.12], [9.0, 5.59, 8.34], [9.01, 8.48, 9.35], [7.37, 1.16, 9.73], [7.37, 4.18, 10.35], [7.37, 9.05, 10.72], [9.01, 5.62, 10.72], [9.01, 2.37, 11.19], [7.37, 6.92, 11.37], [9.01, 9.59, 12.0], [9.01, 4.69, 12.71], [7.37, 2.03, 13.29], [9.01, 7.31, 13.46], [9.01, 0.69, 13.94], [7.37, 4.12, 13.99], [7.37, 9.04, 14.36], [7.37, 6.11, 14.98], [9.01, 3.72, 15.46], [9.01, 0.79, 16.08], [9.01, 5.71, 16.44], [7.37, 9.14, 16.5], [7.37, 2.51, 16.97], [9.01, 7.8, 17.14], [7.37, 5.13, 17.72], [7.37, 0.22, 18.47], [9.01, 2.88, 19.05], [7.37, 7.43, 19.22], [7.37, 4.23, 19.69], [9.01, 0.8, 19.75], [9.01, 5.71, 20.11], [9.01, 8.64, 20.73], [7.37, 1.19, 21.22], [7.37, 4.12, 21.84], [7.37, 9.03, 22.2], [9.01, 5.6, 22.26], [9.01, 2.4, 22.73], [7.37, 6.95, 22.9], [9.01, 9.61, 23.48], [8.99, 4.64, 24.18], [7.38, 2.02, 24.86], [9.01, 7.4, 24.91], [9.04, 0.71, 25.53], [7.35, 4.12, 25.45], [7.41, 9.13, 25.94], [7.36, 6.13, 26.33], [9.0, 3.69, 26.93], [9.08, 0.81, 27.78], [8.96, 5.73, 27.75], [7.48, 9.14, 28.09], [7.28, 2.52, 28.4], [9.06, 7.75, 28.57], [7.31, 5.02, 28.93], [7.52, 2.74, 50.45], [5.57, 0.46, 50.44], [3.35, 3.05, 49.17], [9.73, 0.14, 49.17], [8.69, 5.45, 49.49], [4.4, 7.57, 49.49], [6.55, 1.6, 49.59], [8.83, 8.16, 48.99], [4.25, 4.85, 49.0], [3.73, 9.47, 49.6], [9.36, 3.55, 49.6], [5.45, 2.47, 48.49], [7.63, 0.72, 48.49], [1.73, 8.99, 48.26], [1.54, 4.03, 48.26], [6.46, 8.22, 47.84], [6.63, 4.8, 47.84], [9.72, 6.61, 47.86], [3.37, 6.4, 47.86], [4.54, 9.55, 47.61], [8.56, 3.48, 47.61], [3.09, 2.04, 47.22], [0.18, 1.16, 47.23], [5.24, 6.59, 46.91], [7.85, 6.43, 46.91], [3.36, 4.74, 46.23], [9.73, 8.28, 46.23], [8.19, 1.77, 46.28], [4.91, 1.42, 46.28], [1.67, 3.48, 46.21], [1.6, 9.54, 46.21], [6.42, 3.94, 45.87], [6.67, 9.07, 45.87], [2.63, 7.58, 45.44], [0.64, 5.44, 45.44], [8.31, 8.2, 44.6], [4.78, 4.82, 44.6], [4.03, 0.28, 44.58], [9.06, 2.91, 44.58], [1.63, 6.51, 44.45], [4.03, 2.91, 44.3], [9.05, 0.29, 44.31], [8.3, 4.82, 44.28], [4.79, 8.21, 44.28], [0.58, 7.45, 43.4], [2.68, 5.56, 43.4], [6.66, 3.98, 43.05], [6.43, 9.04, 43.05], [1.52, 3.37, 42.64], [1.74, 9.65, 42.64], [4.85, 1.76, 42.6], [8.24, 1.43, 42.61], [9.52, 4.59, 42.44], [3.56, 8.44, 42.44], [7.86, 6.63, 41.94], [5.23, 6.39, 41.94], [0.32, 1.73, 41.82], [2.94, 1.46, 41.83], [8.48, 9.5, 41.29], [4.61, 3.52, 41.3], [3.33, 6.66, 41.15], [9.76, 6.36, 41.15], [6.65, 8.27, 41.1], [6.44, 4.75, 41.1], [1.54, 8.91, 40.67], [1.72, 4.11, 40.67], [7.52, 2.62, 40.35], [5.57, 0.57, 40.35], [3.4, 3.28, 39.46], [9.69, 9.74, 39.45], [8.95, 5.2, 39.44], [4.15, 7.83, 39.44], [6.55, 1.59, 39.31], [8.95, 7.82, 39.16], [4.14, 5.2, 39.16], [3.38, 9.73, 39.14], [9.71, 3.29, 39.14], [5.49, 2.53, 38.25], [7.6, 0.65, 38.26], [1.75, 8.89, 37.91], [1.52, 4.13, 37.91], [6.43, 8.29, 37.49], [6.66, 4.73, 37.49], [9.77, 6.67, 37.46], [3.32, 6.35, 37.46], [4.61, 9.5, 37.29], [8.48, 3.52, 37.29], [2.95, 1.72, 36.79], [0.32, 1.47, 36.8], [5.23, 6.64, 36.67], [7.85, 6.38, 36.68], [3.57, 4.59, 36.15], [9.52, 8.44, 36.15], [8.25, 1.75, 36.0], [4.85, 1.45, 36.0], [1.74, 3.36, 35.95], [1.53, 9.66, 35.95], [6.38, 3.89, 35.63], [6.7, 9.08, 35.57], [2.64, 7.46, 35.16], [0.55, 5.58, 35.17], [8.28, 8.22, 34.26], [4.85, 4.75, 34.29], [3.95, 0.27, 34.37], [9.19, 2.91, 34.43], [1.6, 6.52, 34.09], [3.93, 2.93, 33.79], [9.11, 0.21, 33.65], [8.36, 4.76, 34.13], [4.7, 8.19, 34.12], [0.69, 7.61, 33.06], [2.55, 5.34, 33.17], [6.6, 3.64, 33.1], [6.41, 9.12, 32.89], [1.34, 3.33, 32.42], [2.05, 9.67, 32.08], [5.04, 1.78, 32.3], [8.21, 1.25, 31.97], [9.6, 4.77, 32.29], [3.58, 8.2, 32.24], [7.78, 7.11, 31.42], [5.17, 5.82, 31.65], [0.07, 2.07, 31.01], [3.48, 1.08, 30.99], [7.45, 0.03, 30.23], [5.83, 2.89, 30.48], [3.2, 5.89, 30.88], [-0.0, 6.98, 30.71], [6.09, 8.27, 30.95], [6.92, 4.7, 31.11], [0.96, 9.0, 30.4], [2.51, 3.82, 30.75]], "largest_force_eV_per_A": 0.035}, "notes_on_the_results": {"warnings": ["The joined cell has rearranged, moving an atom of O in Bi₁₂GeO₂₀ by 1.5 Å, and another search could end elsewhere.", "Alone, the slab of Bi₁₂GeO₂₀ has rearranged, moving an atom of O by 1.9 Å. Its bare levels are that slab's, and the work is measured against it.", "The joined cell is the search's own, and wasn't started again from the lower bare film, so it may not be the lowest. A lower one would have a higher work, and could have another line-up and dipole.", "The comparison with measurements had each search's own bare slabs and joined cell, so it doesn't test a work that is found this way.", "The comparison with measurements had no search of the whole zone, and took every spin–orbit shift from r²SCAN, so it doesn't test how the edges of Bi₁₂GeO₂₀ are found here."]}, "run_times": ["structure search with the learned potential PET-MAD and D3 (300 atoms): 1,060 s on 16 vCPUs (AMD EPYC).", "r²SCAN+rVV10 potentials and edges of a bulk crystal in our DFT code, 2 runs (28 to 33 atoms): 10 s each on 16 vCPUs (AMD EPYC).", "HSE06 band edges of a bulk crystal in our DFT code, 2 runs (28 to 33 atoms): 8 to 19 s each on 60 vCPUs (AMD EPYC).", "r²SCAN+rVV10 relaxation of a slab in our DFT code, 5 runs (132 to 300 atoms): 213 to 2,287 s each on 16 vCPUs (Intel Xeon).", "r²SCAN+rVV10 single point of a slab in our DFT code, 5 runs (132 to 300 atoms): 59 to 637 s each on 16 vCPUs (Intel Xeon).", "r²SCAN+rVV10 relaxation of the film that starts from the table's slab in our DFT code (132 atoms): 565 s on 16 vCPUs (Intel Xeon).", "r²SCAN+rVV10 single point of the film that starts from the table's slab in our DFT code (132 atoms): 151 s on 16 vCPUs (Intel Xeon).", "HSE06 band edges of SrIn₂O₄, at listed points and over the zone, in our DFT code (28 atoms): 27 s on 16 vCPUs (AMD EPYC).", "HSE06 band edges of Bi₁₂GeO₂₀, at listed points and over the zone, in our DFT code (33 atoms): 41 s on 16 vCPUs (AMD EPYC).", "HSE06 band edges of Bi₁₂GeO₂₀ over the zone, without and with spin–orbit coupling, each started from r²SCAN, in our DFT code (33 atoms): 782 s on 16 vCPUs (Intel Xeon)."]}